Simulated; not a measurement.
{"series": "Pairs of Si on a site of Hf with a defect on a site of Zr in polar Hf0.5Zr0.5O2 with its cations ordered, at the charge -1", "what_changes": "the partner", "about": "These values are gathered from the members' own records, and the series may have further members that aren't given here. A pair of members is compared in the methods that have both. The methods disagree on it if two put it in opposite orders, each by more than any stated margin, and it's otherwise too close to tell if one is within that margin. Signs are counted likewise. A percentage is null where the mean size is within the margin. Agreement between methods doesn't show that they're right.", "quantities": [{"quantity": "the relaxation volume with the Fermi level tied to the valence band's edge, in Å³", "methods_and_checks": ["Plane-wave PAW DFT, from supercells' stresses, with each method on its own lattice. Against measurements, and as a share of their mean size, HSE06 missed the volumes of 12 dopants in Si, Ge, GaAs and diamond by 20% on average, the pressure shifts of 16 levels in Si, Ge, GaAs and InP by 19%, and the traceless dipoles of 6 defects in Si and diamond by 26%, with every clear sign right. Most of those levels' shifts are largely the band's own. No other host was checked, and so no oxide or nitride."], "members": [{"member": "Al on a site of Zr", "HSE06": -5.9, "DD-r²SCAN": -6.3, "r²SCAN": -5.9}, {"member": "La on a site of Zr", "HSE06": 15.4, "DD-r²SCAN": 15.3, "r²SCAN": 15.8}], "agreement": {"margin": 0.7, "all methods": {"on_each_member's_sign": {"agree": 2, "disagree": 0}, "on_each_pair's_order": {"agree": 1, "disagree": 0}}, "DD-r²SCAN against HSE06": {"on_each_member's_sign": {"agree": 2, "disagree": 0}, "on_each_pair's_order": {"agree": 1, "disagree": 0}, "mean_difference": -0.25, "mean_absolute_difference_as_percent_of_the_mean_size": 2.3, "mean_absolute_difference_in_changes_between_members_as_percent_of_their_mean_size": 1.4}, "r²SCAN against HSE06": {"on_each_member's_sign": {"agree": 2, "disagree": 0}, "on_each_pair's_order": {"agree": 1, "disagree": 0}, "mean_difference": 0.2, "mean_absolute_difference_as_percent_of_the_mean_size": 1.9, "mean_absolute_difference_in_changes_between_members_as_percent_of_their_mean_size": 1.9}}}]}